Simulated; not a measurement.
{"reaction": "Ni(CH2CHCH2)Cp + SiH2Cl2 → Ni(SiHCl2)Cp + CH3CHCH2", "what": "Silylation in the gas: the SiHCl2 of SiH2Cl2 takes the place of CH2CHCH2 on Ni, and that leaves with its H.", "abbreviations": {"Cp": "cyclopentadienyl, C5H5", "CH2CHCH2": "allyl"}, "about": "One reaction of two uncharged molecules in the gas. The first is a precursor for atomic layer or chemical vapour deposition, a fragment of one or the product of its earlier exchanges, and the other a co-reactant, etchant, by-product or radical that it may meet. Such reactions run where doses overlap, and are only analogues of those on a surface. The reaction was listed by rule, so the same pair may react faster in another way, and its molecules may never have been made. Each is taken as a monomer, though some, such as BH3 and many of Al's, dimerise. Formulas show which atoms are joined, and no multiple bonds.", "method": {"program": "PySCF 2.15.1, in Gaussian basis sets with density fitting. Elements beyond Kr have scalar-relativistic core potentials, and lighter ones no relativity.", "search": "The learned potential OrbMol-v2 searched each molecule's shapes, conformers and spins. It sought the path from random guesses with the bonds half made, and by drawing the free molecules together, and followed each saddle down on both sides. Isomers of one complex are taken to interconvert freely.", "structures": "The lowest few forms of each molecule and the lowest path's saddles were relaxed in ωB97X-D3(BJ), in def2-TZVP with def2-SVP on C and H. So were that path's intermediates, and the reactants' complex and the deepest one where the potential binds them by over 34 kJ/mol, in one whole spin. That functional also gave the harmonic vibrations (by finite differences), the dipoles, the Mayer bond orders and the Hirshfeld charges, whose free atoms are spherical, spin-restricted Hartree–Fock ones.", "energies": "Single points on those structures in def2-TZVPD, with no counterpoise correction. ωB97M-V is the main method, and each molecule has the spin that is lowest in it. Open shells are unrestricted, and so is a singlet saddle, pair's complex or molecule with a partly filled d shell, where ωB97X-D3(BJ) finds that lower. Those states were tested for stability only in that functional, from which the others start. The d⁰ molecules of Cr, Ru and Os were tested too, unless a doubt says otherwise, but are taken as open shells only where all four functionals prefer that by 8 kJ/mol or more, since exact exchange favours it. Other singlet molecules are restricted and untested. r²SCAN has no exact exchange, and usually puts barriers too low. Spin–orbit coupling is left out, but for the levels of free O, OH and halogen atoms, which are from separate first-order PBE0 runs in our DFT code.", "CCSD(T)": "On restricted Hartree–Fock orbitals with a frozen core, in def2-TZVPP, plus MP2's change on going to def2-QZVPP. It isn't extrapolated to a complete basis. Transition metals' outer s and p shells, and the d shells of Ga to Br and In to I, are correlated in these valence bases with no counterpoise correction, which overbinds their saddles and complexes (by up to 26 kJ/mol, or 39%, in a few tests in MP2).", "thermal_terms": "Ideal gases at 1 bar, of rigid rotors with unscaled harmonic vibrations, each in one conformer. The entropy of modes under about 100 cm⁻¹ is damped by Grimme's formula. All the methods share these terms.", "rates": "Transition-state theory from the free reactants over each saddle, with Eckart's tunnelling. That is in series with their meeting, as hard spheres 5 Å across, and with the products' parting, by detailed balance with such a meeting (or for a single product, with its falling apart at kT/h). They're forward rates, in the limit of high pressure, with any complex in a steady state. An error of 10 kJ/mol changes one eightfold at 300 °C. The shared entropies' error can be tenfold too, and isn't in the spread."}, "known_errors": ["Against measurements on small molecules, ωB97M-V missed three of our five marks. Its reaction enthalpies are off by 7 kJ/mol on average (8%) in 27 cases with no transition metal, which passed, and by 20 (24%) in 14 with one, which missed. Its 16 rates of abstraction are off threefold on average, which passed. Its 12 other rates are off twentyfold, and their changes between like cases by 106%, which missed. The worst are its only two of transition metals: Ti(NMe2)4 with NH3 is ten million times too slow, for no known reason, and Fe(CO)4 with H2, which changes spin, 20,000 times too fast. Its 20 activation energies are off by 7 kJ/mol (42%), which missed. In that order CCSD(T), which lacks that Ti case, is off by 6%, 16%, elevenfold, eightfold and 21%. Four more cases have no calculated rate. Nearly all the rates are of silanes and germanes, and none is of Mo, W, Ru, Rh or Ir, nor of an exchange between centres, a silylation, an addition to an oxo or a transfer of O.", "In 47 random cases with a rate, most of them small, a separate search from other random starts gave one over ten times higher in 1 (2%), by 300,000 times, and over ten times lower in 2.", "DFT refines only the potential's lowest saddle for a stage, unless that fails. "], "molecules": {"Ni(CH2CHCH2)Cp": {"spin": "singlet", "reacting_bonds": ["Ni–C 1.94 Å, order 0.55; summed over that group's 3 donor atoms, 1.96"], "charges_e": ["Ni +0.10"], "dipole_D": 0.98, "symmetry_number": 1}, "SiH2Cl2": {"spin": "singlet", "reacting_bonds": ["H–Si 1.47 Å, order 0.94"], "dipole_D": 1.23, "symmetry_number": 2}, "Ni(SiHCl2)Cp": {"spin": "singlet", "other_spins_over_it_kJ_mol": {"triplet": {"ωB97M-V": 6.8, "PW6B95-D3(BJ)": 7.8, "PBE0-D3(BJ)": -2.3, "r²SCAN-D4": 27.9}}, "reacting_bonds": ["Ni–Si 2.10 Å, order 0.91"], "charges_e": ["Ni -0.02"], "dipole_D": 1.48, "symmetry_number": 1}, "CH3CHCH2": {"spin": "singlet", "reacting_bonds": ["H–C 1.10 Å, order 0.96"], "dipole_D": 0.39, "symmetry_number": 1}}, "reaction_enthalpy_at_298_K_kJ_mol": {"ωB97M-V": 39.5, "PW6B95-D3(BJ)": 36.8, "PBE0-D3(BJ)": 41.0, "r²SCAN-D4": 52.7, "CCSD(T)": 61.4, "range": "24.6 kJ/mol, 53% of their mean size", "signs": "agree"}, "of_which_zero_point_kJ_mol": 3.0, "reaction_entropy_at_298_K_J_mol_K": 24.4, "ωB97M-V_reaction_free_energy_at_1_bar_kJ_mol": {"100 °C": 30.7, "200 °C": 28.8, "300 °C": 27.0, "400 °C": 25.3}, "paths": [{"whole_spin": "singlet", "tries": 168, "path": "The lowest found. A lower one may exist.", "stages": [{"imaginary_mode_cm-1": "747i", "enthalpy_over_the_free_reactants_at_298_K_kJ_mol": {"ωB97M-V": 54.4, "PW6B95-D3(BJ)": 59.0, "PBE0-D3(BJ)": 44.4, "r²SCAN-D4": 32.8, "range": "26.2 kJ/mol, 55% of their mean size", "signs": "agree"}, "of_which_zero_point_kJ_mol": 1.1, "entropy_at_298_K_J_mol_K": -167.9, "parting": ["Ni–C 1.98 Å, order 0.73; summed over that group's 3 donor atoms, 0.82", "H–Si 2.24 Å, order 0.12"], "forming": ["Ni–Si 2.17 Å, order 0.80", "H–C 1.65 Å, order 0.24"], "other_bonds_between_the_two": ["Ni–H 1.42 Å, order 0.60", "C–Si 2.96 Å, order 0.14"], "charge_on_the_first_reactants_atoms_e": 0.09, "structure_Å": "Ni 0.00 0.00 0.00; C 1.84 -3.05 -0.97; H 2.24 -3.86 -0.37; H 1.37 -3.31 -1.92; C 1.93 -1.77 -0.56; H 2.41 -1.56 0.40; C 1.38 -0.60 -1.30; H 1.14 -0.88 -2.34; H 2.05 0.26 -1.31; C 0.36 2.01 0.76; H 0.73 2.86 0.18; C 1.17 1.05 1.46; H 2.26 1.05 1.51; C 0.32 0.11 2.08; H 0.61 -0.75 2.68; C -1.03 0.45 1.71; H -1.93 -0.06 2.05; C -0.99 1.66 0.93; H -1.86 2.17 0.51; Cl -1.31 -3.02 1.24; Si -1.33 -1.68 -0.32; H -0.19 -0.08 -1.41; H -1.05 -2.49 -1.53; Cl -3.30 -1.08 -0.53"}], "lowest_complexes_found": [{"what": "the products' complex", "enthalpy_over_the_free_reactants_at_298_K_kJ_mol": {"ωB97M-V": -91.8, "PW6B95-D3(BJ)": -86.3, "PBE0-D3(BJ)": -98.8, "r²SCAN-D4": -102.5, "range": "16.2 kJ/mol, 17% of their mean size", "signs": "agree"}, "entropy_at_298_K_J_mol_K": -171.3, "parting": ["Ni–C 1.99 Å, order 0.66; summed over that group's 3 donor atoms, 1.30", "H–Si 4.08 Å, order 0.00"], "forming": ["Ni–Si 2.17 Å, order 0.89", "H–C 1.10 Å, order 0.96"], "other_bonds_between_the_two": ["C–Si 2.87 Å, order 0.12"], "charge_on_the_first_reactants_atoms_e": 0.09}]}], "rates": {"°C": [100, 200, 300, 400], "log10_rate_constant_cm3_per_molecule_and_s": {"ωB97M-V": [-22.8, -21.1, -20.0, -19.2], "PW6B95-D3(BJ)": [-23.4, -21.6, -20.4, -19.6], "PBE0-D3(BJ)": [-21.4, -20.0, -19.1, -18.4], "r²SCAN-D4": [-19.9, -18.8, -18.1, -17.6], "range": [3.5, 2.8, 2.3, 2.0]}, "ωB97M-V_log10_chance_per_collision": [-13.2, -11.6, -10.5, -9.8], "ωB97M-V_limited_at_300_°C_by": "a saddle", "ωB97M-V_tunnelling_factor_at_the_highest_saddle": [1.4, 1.3, 1.2, 1.1]}, "doubts": ["Some of these results are doubtful; see the notes after them."], "notes_on_the_results": {"doubts": ["CCSD(T) is unsure for Ni(CH2CHCH2)Cp, whose T1 diagnostic is 0.048.", "CCSD(T) is unsure for Ni(SiHCl2)Cp, whose T1 diagnostic is 0.048.", "Ni(SiHCl2)Cp is lower as a triplet in PBE0-D3(BJ) (2 kJ/mol), but every method's values are for the singlet.", "On the potential the singlet saddle's descent towards the reactants stops in a strained form, about 32 kJ/mol over them. The way between the two wasn't sought, so the barrier may be higher.", "In the product an atom bridges the metal and a Si (Si–Cl 2.16 Å, order 0.83), which its formula doesn't show."]}, "run_times": ["search over shapes, conformers and spins, with the learned potential OrbMol-v2, 4 runs (5 to 19 atoms): 13 to 191 s each on 4 vCPUs (AMD EPYC, Intel Xeon).", "ωB97X-D3(BJ) relaxations and vibrations, and single points in four functionals, in PySCF, 2 runs (15 to 19 atoms): 1,217 to 3,501 s each on 8 vCPUs (AMD EPYC, Intel Xeon).", "ωB97X-D3(BJ) relaxations and vibrations, and single points in four functionals, in PySCF, 2 runs (5 to 9 atoms): 66 to 117 s each on 4 vCPUs (AMD EPYC).", "search for a reaction's path, with the learned potential OrbMol-v2, 2 runs (24 atoms): 893 to 1,228 s each on 16 vCPUs (AMD EPYC).", "ωB97X-D3(BJ) saddle search and vibrations, and single points in four functionals, in PySCF (24 atoms): 1,743 s on 16 vCPUs (AMD EPYC).", "ωB97X-D3(BJ) relaxation of a complex, its vibrations, and single points in four functionals, in PySCF (24 atoms): 2,987 s on 16 vCPUs (Intel Xeon).", "CCSD(T) in a triple-zeta basis, and MP2 in that and a quadruple-zeta one, in PySCF, 2 runs (15 to 19 atoms): 6,221 to 6,274 s each on 32 vCPUs (AMD EPYC).", "CCSD(T) in a triple-zeta basis, and MP2 in that and a quadruple-zeta one, in PySCF, 2 runs (5 to 9 atoms): 63 to 78 s each on 4 vCPUs (AMD EPYC, Intel Xeon)."]}